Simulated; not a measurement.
{"subject": "Diffusion of Cl along the Σ9 (114)[1-10] symmetric tilt boundary of Mo (bcc)", "series": ["Solutes and the host's own atoms diffusing along the Σ9 (114)[1-10] symmetric tilt boundary of Mo (bcc), in which the moving element changes", "Diffusion of Cl along grain boundaries of Mo (bcc), in which the boundary changes", "Diffusion of Cl along the Σ9 (114)[1-10] symmetric tilt boundary of metals, in which the host changes"], "method": "Plane-wave PAW r²SCAN, at a cutoff of 450 eV, with no spin–orbit coupling, zero-point energy, tunnelling or entropy. The periodic cell has 144 sites and one defect, 8.9 Å from its images. Its size is fixed, as are the atoms at its second boundary, 13.6 Å away. The perfect crystal's cell has 128 sites, and meshes that are about as dense. A learned potential proposed the defect's forms and the hops between them, some of several atoms at once, within about 4.5 Å of the boundary. An optimiser of ours then relaxed on r²SCAN's forces the forms that might be lowest, and the forms and saddles of the lowest routes, aiming at 0.03 eV/Å, on 5 k-points and with a Gaussian smearing of 0.25 eV. Those runs had no spin. It passed by those of the host's hops that the potential, corrected by the case's DFT results, put about 0.3 eV or more under their route's top. Hops in which atoms pass from site to site in a ring round the cell were left out. Each relaxed hop was traced from end to end, in steps that move no atom by more than about 1 Å, so a short one may have no points but its ends and its top. No frequencies were calculated. Each energy is a single point on 24 k-points, with a search for lower electronic states, extrapolated from a smearing of 0.15 eV. There the program solves a few k-points and interpolates to the rest, and the search's trials take a coarser mesh. The other methods are such single points on r²SCAN's deciding structures, on 24 k-points, scaled to their own volume of Mo: PBEsol (390 eV, lengths × 0.9932) and RPBE (390 eV, lengths × 1.008). Lengths, charges and moments are r²SCAN's. A route is a chain of hops that carries Cl on without end, at least partly along the named direction, and its migration barrier is its highest point over that defect's lowest form. A guest and its vacancy or extra atom travel together, within about half the cell's width, so routes on which they part are left out. Each activation energy counts from the lowest state in its own cell, so where the boundary binds the mover it can have a higher one than the crystal and still carry more. An activation energy adds the cost of forming that defect from the lowest state of Cl in the same cell, with the host's atoms taken from or given to the perfect crystal.", "known_errors": "In random cases without a gap, a second search, twice as hard and on another potential, changed the easiest direction's value by 0.03 eV on average (2% of the mean value), and by over 0.1 eV in 4 of 32, and the other direction's by 0.02 eV on average (1% of the mean value), and by over 0.1 eV in 3 of 32. In tests, mostly of metals' grain boundaries, a new search in a cell of about twice the area changed the easiest direction's value by 0.15 eV on average (8% of the mean value), and by over 0.1 eV in 7 of 12, and the other direction's by 0.13 eV on average (6% of the mean value), and by over 0.1 eV in 3 of 11. One ordered boundary or interface at 0 K isn't a real one, which is more disordered and has many routes.", "lab_check": "This sort missed its lab check, of activation energies in metals. Differences between guests in one metal were off by 0.41 eV, or 148% of their measured size. Differences between metals' self-diffusion were off by 0.50 eV, or 54% of their measured size. Most guests' measurements are of the triple product, which includes segregation, and were compared with the route's top over the guest in the perfect crystal. The median of three of our higher-energy boundaries stood for a polycrystal. Each was taken in its easiest direction, though a real polycrystal needs the harder ones too.", "clean_boundary": {"method": "r²SCAN", "crystal": "bcc", "sigma": 9, "disorientation_deg": 38.94, "energy_J_m2": 2.092, "excess_volume_A": 0.28, "work_of_separation_J_m2": 4.62, "roomiest_hole_radius_A": 2.16, "roomiest_hole_radius_in_the_bulk_A": 1.76, "repeat_in_coincidence_cells": 1, "found_by": "A search of 4,079 trials on interatomic potentials, ranked by the learned PET-MAD, varied the grains' slide, the boundary's number of atoms and its repeat, at the crystal's composition. r²SCAN relaxed the lowest candidates, and this is the lowest of those that ended soundly, or the simplest that ties with it."}, "in_the_perfect_crystal": [{"defect": "Cl on a site", "searched": {"PET-MAD": {"starts": 5, "forms": 1}, "r²SCAN": {"forms": 1}}, "forms": [{"form": "A", "Cl": {"neighbours_A": {"Mo": [2.49, 2.49, 2.49, 2.49]}, "next_atom_beyond_those_A": 2.77, "Voronoi_volume_A3": 15.7, "from_the_nearest_Mo_site_A": 0.47, "Bader_charge_e": -0.8}, "over_the_lowest_form_eV": {"r²SCAN": 0.0}}], "lowest_form_over_the_lowest_state_of_Cl_here_eV": {"r²SCAN": 0.0, "PBEsol": 0.0, "RPBE": 0.0}}, {"defect": "Cl in place of Mo, with one Mo vacancy", "not_calculated": "The learned potential put this defect's forms, and any routes that it found, over 1 eV above another's."}, {"defect": "Cl as an interstitial, or on a site beside an interstitial Mo atom", "searched": {"PET-MAD": {"starts": 42, "forms": 2, "paths": 99}, "r²SCAN": {"forms": 2, "paths": 4, "further_tops_looked_at": 4}}, "forms": [{"form": "A", "Cl": {"neighbours_A": {"Mo": [2.17, 2.17, 2.17, 2.17]}, "next_atom_beyond_those_A": 2.86, "Voronoi_volume_A3": 12.3, "from_the_nearest_Mo_site_A": 1.76, "Bader_charge_e": -0.99}, "over_the_lowest_form_eV": {"r²SCAN": 0.0}}], "lowest_form_over_the_lowest_state_of_Cl_here_eV": {"r²SCAN": 2.98, "PBEsol": 3.1, "RPBE": 2.92}, "main_hops": [{"hop": 1, "between_forms": ["A", "A"], "atoms_that_move_A": [["Cl", 1.11]], "Cl_at_the_top": {"neighbours_A": {"Mo": [2.15, 2.15, 2.17, 2.38, 2.4]}, "next_atom_beyond_those_A": 2.9, "Voronoi_volume_A3": 12.5, "Bader_charge_e": -0.99}, "top_over_its_two_ends_eV": {"r²SCAN": [0.09, 0.09]}, "top_over_the_lowest_form_eV": {"r²SCAN": 0.09}}], "lowest_route_in_any_direction": {"hops_in_a_repeat": 3, "repeat_A": 2.74, "highest_hop": 1, "migration_barrier_eV": {"r²SCAN": 0.09, "PBEsol": 0.06, "RPBE": 0.08}}}], "at_the_boundary": [{"defect": "Cl on a site", "searched": {"PET-MAD": {"starts": 28, "forms": 12}, "r²SCAN": {"forms": 2}}, "forms": [{"form": "A", "Cl": {"height_A": 1.46, "neighbours_A": {"Mo": [2.44, 2.46, 2.52, 2.53, 2.61]}, "next_atom_beyond_those_A": 2.9, "Voronoi_volume_A3": 17.4, "from_the_nearest_Mo_site_A": 1.01, "Bader_charge_e": -0.79}, "over_the_lowest_form_eV": {"r²SCAN": 0.0}}, {"form": "B", "Cl": {"height_A": 1.64, "neighbours_A": {"Mo": [2.45, 2.46, 2.51, 2.53, 2.63, 2.89]}, "next_atom_beyond_those_A": 3.15, "Voronoi_volume_A3": 17.5, "from_the_nearest_Mo_site_A": 0.97, "Bader_charge_e": -0.79}, "over_the_lowest_form_eV": {"r²SCAN": 0.05}}], "lowest_form_over_the_lowest_state_of_Cl_here_eV": {"r²SCAN": 0.56, "PBEsol": 0.66, "RPBE": 0.49}}, {"defect": "Cl in place of Mo, with one Mo vacancy", "searched": {"PET-MAD": {"starts": 284, "forms": 317, "paths": 1171}, "r²SCAN": {"forms": 23, "paths": 21, "further_tops_looked_at": 32}}, "forms": [{"form": "A", "Cl": {"height_A": 0.91, "neighbours_A": {"Mo": [2.35, 2.37, 2.4, 2.43]}, "next_atom_beyond_those_A": 3.18, "Voronoi_volume_A3": 18.2, "from_the_nearest_Mo_site_A": 1.28, "Bader_charge_e": -0.8}, "emptiest_Mo_site_before_it_was_emptied": {"height_A": 0.08, "neighbours_A": {"Mo": [2.55, 2.6, 2.64, 2.67, 2.67, 2.67, 2.67, 2.96, 2.97, 3.07, 3.07]}, "next_atom_beyond_those_A": 4.21, "Voronoi_volume_A3": 15.1}, "nearest_atom_to_that_site_now_A": 1.89, "Cl_to_that_A": 1.89, "over_the_lowest_form_eV": {"r²SCAN": 0.0}}, {"form": "B", "Cl": {"height_A": 0.72, "neighbours_A": {"Mo": [2.35, 2.39, 2.41, 2.44]}, "next_atom_beyond_those_A": 3.14, "Voronoi_volume_A3": 18.3, "from_the_nearest_Mo_site_A": 1.21, "Bader_charge_e": -0.8}, "emptiest_Mo_site_before_it_was_emptied": {"height_A": 0.08, "neighbours_A": {"Mo": [2.55, 2.6, 2.64, 2.67, 2.67, 2.67, 2.67, 2.96, 2.97, 3.07, 3.07]}, "next_atom_beyond_those_A": 4.21, "Voronoi_volume_A3": 15.1}, "nearest_atom_to_that_site_now_A": 1.9, "Cl_to_that_A": 1.9, "over_the_lowest_form_eV": {"r²SCAN": 0.03}}, {"form": "C", "Cl": {"height_A": 0.1, "neighbours_A": {"Mo": [2.48, 2.49, 2.49, 2.49, 2.71, 2.76, 3.04]}, "next_atom_beyond_those_A": 3.55, "Voronoi_volume_A3": 17.4, "from_the_nearest_Mo_site_A": 1.72, "Bader_charge_e": -0.85}, "emptiest_Mo_site_before_it_was_emptied": {"height_A": 1.47, "neighbours_A": {"Mo": [2.63, 2.64, 2.67, 2.67, 2.68, 2.68, 2.73, 2.85, 3.07, 3.17, 3.17, 3.29, 3.29]}, "next_atom_beyond_those_A": 4.32, "Voronoi_volume_A3": 15.7}, "nearest_atom_to_that_site_now_A": 1.79, "Cl_to_that_A": 1.79, "over_the_lowest_form_eV": {"r²SCAN": 0.32}}, {"form": "D", "Cl": {"height_A": 0.81, "neighbours_A": {"Mo": [2.34, 2.34, 2.34, 2.37]}, "next_atom_beyond_those_A": 2.99, "Voronoi_volume_A3": 15.7, "from_the_nearest_Mo_site_A": 0.83, "Bader_charge_e": -0.86}, "emptiest_Mo_site_before_it_was_emptied": {"height_A": 1.26, "neighbours_A": {"Mo": [2.64, 2.64, 2.67, 2.67, 2.67, 2.67, 2.73, 3.07, 3.14, 3.19, 3.19, 3.38, 3.38]}, "next_atom_beyond_those_A": 4.15, "Voronoi_volume_A3": 16.3}, "nearest_atom_to_that_site_now_A": 1.58, "Cl_to_that_A": 2.11, "host_atoms_well_off_their_sites": 1, "over_the_lowest_form_eV": {"r²SCAN": 0.93}}, {"form": "E", "Cl": {"height_A": 1.12, "neighbours_A": {"Mo": [2.41, 2.43, 2.43, 2.5, 2.61, 2.78, 2.79]}, "next_atom_beyond_those_A": 3.22, "Voronoi_volume_A3": 15.6, "from_the_nearest_Mo_site_A": 1.1, "Bader_charge_e": -0.86}, "emptiest_Mo_site_before_it_was_emptied": {"height_A": 0.08, "neighbours_A": {"Mo": [2.55, 2.6, 2.64, 2.67, 2.67, 2.67, 2.67, 2.96, 2.97, 3.07, 3.07]}, "next_atom_beyond_those_A": 4.21, "Voronoi_volume_A3": 15.1}, "nearest_atom_to_that_site_now_A": 2.03, "Cl_to_that_A": 4.32, "over_the_lowest_form_eV": {"r²SCAN": 1.25}}], "lowest_form_over_the_lowest_state_of_Cl_here_eV": {"r²SCAN": 1.47, "PBEsol": 1.55, "RPBE": 1.34}, "main_hops": [{"hop": 1, "between_forms": ["C", "B"], "atoms_that_move_A": [["Mo", 2.33], ["Cl", 1.34]], "Cl_at_the_top": {"height_A": 0.7, "neighbours_A": {"Mo": [2.34, 2.35, 2.4, 2.45, 2.51]}, "next_atom_beyond_those_A": 3.33, "Voronoi_volume_A3": 16.1, "Bader_charge_e": -0.87}, "top_over_its_two_ends_eV": {"r²SCAN": [1.15, 1.44]}, "top_over_the_lowest_form_eV": {"r²SCAN": 1.47}}, {"hop": 2, "between_forms": ["one that isn't listed", "one that isn't listed"], "atoms_that_move_A": [["Cl", 1.43]], "Cl_at_the_top": {"height_A": 0.09, "neighbours_A": {"Mo": [2.32, 2.32, 2.36]}, "next_atom_beyond_those_A": 2.68, "Voronoi_volume_A3": 17.7, "Bader_charge_e": -0.83}, "top_over_the_lowest_form_eV": {"r²SCAN": 1.57}}, {"hop": 3, "between_forms": ["one that isn't listed", "one that isn't listed"], "atoms_that_move_A": [["Cl", 1.87]], "Cl_at_the_top": {"height_A": 0.69, "neighbours_A": {"Mo": [2.33, 2.38, 2.4, 2.41, 2.67]}, "next_atom_beyond_those_A": 2.98, "Voronoi_volume_A3": 16.6, "Bader_charge_e": -0.87}, "top_over_the_lowest_form_eV": {"r²SCAN": 1.63}}, {"hop": 4, "between_forms": ["E", "D"], "atoms_that_move_A": [["Mo", 1.97], ["Cl", 1.58], ["Mo", 1.42]], "Cl_at_the_top": {"height_A": 0.97, "neighbours_A": {"Mo": [2.36, 2.36, 2.4, 2.56, 2.7]}, "next_atom_beyond_those_A": 2.98, "Voronoi_volume_A3": 15.8, "Bader_charge_e": -0.85}, "top_over_its_two_ends_eV": {"r²SCAN": [0.42, 0.74]}, "top_over_the_lowest_form_eV": {"r²SCAN": 1.67}}], "lowest_route_along_[1-10]": {"hops_in_a_repeat": 13, "repeat_A": {"[1-10]": 4.46, "[22-1]": 0.0}, "highest_hop": 1, "migration_barrier_eV": {"r²SCAN": 1.47, "PBEsol": 1.28, "RPBE": 1.33}}, "lowest_route_along_[22-1]": {"hops_in_a_repeat": 12, "repeat_A": {"[1-10]": 2.23, "[22-1]": 4.73}, "highest_hop": 4, "migration_barrier_eV": {"r²SCAN": 1.67, "PBEsol": 1.52, "RPBE": 1.48}}}, {"defect": "Cl as an interstitial, or on a site beside an interstitial Mo atom", "searched": {"PET-MAD": {"starts": 202, "forms": 89, "paths": 1509}, "r²SCAN": {"forms": 28, "paths": 12, "further_tops_looked_at": 57}}, "forms": [{"form": "A", "Cl": {"height_A": 0.09, "neighbours_A": {"Mo": [2.34, 2.44, 2.45, 2.48, 2.5, 2.54, 2.74]}, "next_atom_beyond_those_A": 3.36, "Voronoi_volume_A3": 14.6, "from_the_nearest_Mo_site_A": 1.52, "Bader_charge_e": -0.9}, "host_atoms_well_off_their_sites": 1, "over_the_lowest_form_eV": {"r²SCAN": 0.0}}, {"form": "B", "Cl": {"height_A": 0.1, "neighbours_A": {"Mo": [2.34, 2.43, 2.45, 2.48, 2.51, 2.54, 2.74]}, "next_atom_beyond_those_A": 3.35, "Voronoi_volume_A3": 14.6, "from_the_nearest_Mo_site_A": 1.52, "Bader_charge_e": -0.9}, "host_atoms_well_off_their_sites": 1, "over_the_lowest_form_eV": {"r²SCAN": 0.01}}, {"form": "C", "Cl": {"height_A": 1.13, "neighbours_A": {"Mo": [2.23, 2.28, 2.31, 2.34, 2.46]}, "next_atom_beyond_those_A": 3.12, "Voronoi_volume_A3": 14.4, "from_the_nearest_Mo_site_A": 1.29, "Bader_charge_e": -0.91}, "host_atoms_well_off_their_sites": 1, "over_the_lowest_form_eV": {"r²SCAN": 1.11}}, {"form": "D", "Cl": {"height_A": 0.09, "neighbours_A": {"Mo": [2.34, 2.37, 2.39, 2.42, 2.44, 2.46]}, "next_atom_beyond_those_A": 3.46, "Voronoi_volume_A3": 14.7, "from_the_nearest_Mo_site_A": 1.16, "Bader_charge_e": -0.91}, "Mo_atom_farthest_off_a_site": {"height_A": 0.15, "neighbours_A": {"Mo": [2.34, 2.52, 2.58, 2.61, 2.74, 2.74, 2.78, 2.85]}, "next_atom_beyond_those_A": 3.26, "Voronoi_volume_A3": 15.4, "from_the_nearest_Mo_site_A": 1.24}, "Cl_to_that_A": 4.57, "host_atoms_well_off_their_sites": 2, "over_the_lowest_form_eV": {"r²SCAN": 2.47}}, {"form": "E", "Cl": {"height_A": 0.07, "neighbours_A": {"Mo": [2.37, 2.37, 2.4, 2.45, 2.53]}, "next_atom_beyond_those_A": 3.19, "Voronoi_volume_A3": 16.6, "from_the_nearest_Mo_site_A": 1.22, "Bader_charge_e": -0.84}, "Mo_atom_farthest_off_a_site": {"height_A": 0.62, "neighbours_A": {"Mo": [2.38, 2.44, 2.5, 2.67, 2.74, 2.8, 2.92, 2.95]}, "next_atom_beyond_those_A": 3.13, "Voronoi_volume_A3": 15.6, "from_the_nearest_Mo_site_A": 1.57}, "Cl_to_that_A": 4.11, "host_atoms_well_off_their_sites": 2, "over_the_lowest_form_eV": {"r²SCAN": 2.56}}], "lowest_form_over_the_lowest_state_of_Cl_here_eV": {"r²SCAN": 0.0, "PBEsol": 0.0, "RPBE": 0.0}, "main_hops": [{"hop": 1, "between_forms": ["one that isn't listed", "B"], "atoms_that_move_A": [["Cl", 1.24], ["Mo", 1.04]], "Cl_at_the_top": {"height_A": 0.82, "neighbours_A": {"Mo": [2.26, 2.28, 2.29, 2.47, 2.54, 2.73]}, "next_atom_beyond_those_A": 3.0, "Voronoi_volume_A3": 14.3, "Bader_charge_e": -0.93}, "top_over_the_lowest_form_eV": {"r²SCAN": 1.22}}, {"hop": 2, "between_forms": ["C", "C"], "atoms_that_move_A": [["Cl", 1.65]], "Cl_at_the_top": {"height_A": 1.51, "neighbours_A": {"Mo": [2.25, 2.3, 2.35, 2.45, 2.61, 2.74, 2.9, 2.94]}, "next_atom_beyond_those_A": 3.26, "Voronoi_volume_A3": 13.9, "Bader_charge_e": -0.95}, "top_over_its_two_ends_eV": {"r²SCAN": [0.2, 0.2]}, "top_over_the_lowest_form_eV": {"r²SCAN": 1.31}}, {"hop": 3, "between_forms": ["E", "B"], "atoms_that_move_A": [["Mo", 2.84], ["Cl", 1.44], ["Mo", 1.17]], "Cl_at_the_top": {"height_A": 0.16, "neighbours_A": {"Mo": [2.34, 2.35, 2.4, 2.47, 2.61, 2.67]}, "next_atom_beyond_those_A": 3.17, "Voronoi_volume_A3": 15.0, "Bader_charge_e": -0.91}, "top": "A saddle that converged only to 0.19 eV/Å.", "top_over_its_two_ends_eV": {"r²SCAN": [0.44, 2.99]}, "top_over_the_lowest_form_eV": {"r²SCAN": 3.0}}, {"hop": 4, "between_forms": ["D", "E"], "atoms_that_move_A": [["Mo", 2.26], ["Mo", 1.56], ["Mo", 1.24]], "Mo_at_the_top": {"height_A": 0.83, "neighbours_A": {"Mo": [2.27, 2.45, 2.48], "Cl": [2.52]}, "next_atom_beyond_those_A": 2.89, "Voronoi_volume_A3": 15.8, "Bader_charge_e": 0.08}, "top_over_its_two_ends_eV": {"r²SCAN": [0.57, 0.48]}, "top_over_the_lowest_form_eV": {"r²SCAN": 3.04}}], "lowest_route_along_[1-10]": {"hops_in_a_repeat": 6, "repeat_A": {"[1-10]": 4.46, "[22-1]": 0.0}, "highest_hop": 2, "migration_barrier_eV": {"r²SCAN": 1.31, "PBEsol": 1.23, "RPBE": 1.23}}, "lowest_route_along_[22-1]": {"hops_in_a_repeat": 5, "repeat_A": {"[1-10]": 2.23, "[22-1]": 4.73}, "highest_hop": 4, "migration_barrier_eV": {"r²SCAN": 3.04, "PBEsol": 3.01, "RPBE": 2.85}}}], "result": {"in the perfect crystal": {"carried_in_r²SCAN_by": "Cl as an interstitial, or on a site beside an interstitial Mo atom", "activation_energy_eV": {"r²SCAN": 3.07, "PBEsol": 3.16, "RPBE": 2.99}}, "along [1-10]": {"carried_in_r²SCAN_by": "Cl as an interstitial, or on a site beside an interstitial Mo atom", "activation_energy_eV": {"r²SCAN": 1.31, "PBEsol": 1.23, "RPBE": 1.23}}, "along [22-1]": {"carried_in_r²SCAN_by": "Cl as an interstitial, or on a site beside an interstitial Mo atom", "activation_energy_eV": {"r²SCAN": 3.04, "PBEsol": 3.01, "RPBE": 2.81}}, "segregation_energy_eV_negative_if_bound": {"r²SCAN": -2.59, "PBEsol": -2.32, "RPBE": -2.22}, "easiest_top_over_the_lowest_state_in_the_perfect_crystal_eV": {"r²SCAN": -1.28, "PBEsol": -1.09, "RPBE": -1.0}, "easiest_direction_less_the_perfect_crystal_eV": {"r²SCAN": -1.76, "PBEsol": -1.93, "RPBE": -1.77}, "agreement": "The methods agree on the sign. In r²SCAN, PBEsol and RPBE the activation energy is lower along the boundary. They span 0.17 eV, or 9% of the largest.", "with_the_segregation_energy_counted": {"about": "That difference plus the segregation energy is the change in the activation energy of the flux of Cl, while it's dilute and in equilibrium with the perfect crystal. A strongly bound one soon fills its sites, and then gains less.", "easiest_direction_less_the_perfect_crystal_eV": {"r²SCAN": -4.35, "PBEsol": -4.25, "RPBE": -3.99}, "agreement": "The methods agree on the sign. In r²SCAN, PBEsol and RPBE that flux has a lower activation energy along the boundary. They span 0.36 eV, or 8% of the largest."}, "log10_rates": {"about": "The common logarithm of (kT/h) exp(−E/kT), per second, with that activation energy as E. The prefactor is assumed, and entropies and correlation are left out, so it may be off by a few powers of ten.", "at_100_C": {"easiest direction": {"r²SCAN": -4.8, "PBEsol": -3.7, "RPBE": -3.7, "spread": 1.1}, "perfect crystal": {"r²SCAN": -28.6, "PBEsol": -29.8, "RPBE": -27.5, "spread": 2.3}}, "at_400_C": {"easiest direction": {"r²SCAN": 3.3, "PBEsol": 3.9, "RPBE": 3.9, "spread": 0.6}, "perfect crystal": {"r²SCAN": -9.8, "PBEsol": -10.5, "RPBE": -9.2, "spread": 1.3}}}}, "structures": {"of": "Cl as an interstitial, or on a site beside an interstitial Mo atom, at the boundary, relaxed in r²SCAN", "cell_A": [[8.9117, 0.0, 0.0], [0.0, 9.4523, 0.0], [0.0, 0.0, 27.2938]], "boundary_at_z_A": 13.65, "symbols": "Mo Mo Mo Mo Mo Mo Mo Mo Mo Mo Mo Mo Mo Mo Mo Mo Mo Mo Mo Mo Mo Mo Mo Mo Mo Mo Mo Mo Mo Mo Mo Mo Mo Mo Mo Mo Mo Mo Mo Mo Mo Mo Mo Mo Mo Mo Mo Mo Mo Mo Mo Mo Mo Mo Mo Mo Mo Mo Mo Mo Mo Mo Mo Mo Mo Mo Mo Mo Mo Mo Mo Mo Mo Mo Mo Mo Mo Mo Mo Mo Mo Mo Mo Mo Mo Mo Mo Mo Mo Mo Mo Mo Mo Mo Mo Mo Mo Mo Mo Mo Mo Mo Mo Mo Mo Mo Mo Mo Mo Mo Mo Mo Mo Mo Mo Mo Mo Mo Mo Mo Mo Mo Mo Mo Mo Mo Mo Mo Mo Mo Mo Mo Mo Mo Mo Mo Mo Mo Mo Mo Mo Mo Mo Mo Cl", "lowest_form_A": [[1.11, 3.7, 0.08], [1.11, 1.07, 0.3], [-1.11, 3.19, 1.47], [3.34, 0.53, 25.36], [-1.11, 3.08, 26.03], [5.57, 3.7, 0.08], [5.57, 1.07, 0.3], [3.34, 3.19, 1.47], [7.8, 0.53, 25.36], [3.34, 3.08, 26.03], [3.34, 8.43, 0.08], [3.34, 5.8, 0.3], [1.11, 7.92, 1.47], [5.57, 5.26, 25.36], [1.11, 7.8, 26.03], [7.8, 8.43, 0.08], [7.8, 5.8, 0.3], [5.57, 7.92, 1.47], [10.03, 5.26, 25.36], [5.57, 7.8, 26.03], [3.34, 0.62, 2.08], [1.12, 2.65, 2.85], [1.12, 0.05, 3.54], [3.34, 2.12, 4.33], [1.12, 4.24, 5.03], [1.12, 1.61, 5.79], [-1.11, 3.72, 6.5], [3.35, 1.08, 7.3], [1.12, 3.18, 7.99], [1.11, 0.56, 8.74], [-1.11, 2.67, 9.46], [3.35, 0.02, 10.25], [1.12, 2.15, 10.96], [-1.11, 4.16, 11.68], [3.33, 1.65, 12.37], [1.11, 3.62, 13.89], [3.33, 1.58, 15.14], [-1.11, 4.11, 15.79], [1.12, 2.08, 16.55], [1.11, 4.66, 17.24], [-1.12, 2.61, 18.03], [1.11, 0.49, 18.76], [1.12, 3.11, 19.5], [3.34, 1.0, 20.2], [-1.12, 3.64, 20.99], [1.11, 1.53, 21.7], [1.11, 4.15, 22.45], [3.34, 2.02, 23.16], [-1.11, 4.68, 23.95], [1.11, 2.56, 24.66], [7.8, 0.62, 2.08], [5.57, 2.66, 2.85], [5.57, 0.06, 3.55], [7.8, 2.12, 4.33], [5.57, 4.24, 5.03], [5.57, 1.61, 5.79], [3.34, 3.72, 6.5], [7.8, 1.08, 7.29], [5.57, 3.19, 8.0], [5.56, 0.56, 8.73], [3.34, 2.67, 9.47], [7.81, 0.03, 10.24], [5.57, 2.15, 10.97], [3.34, 4.18, 11.74], [7.82, 1.65, 12.36], [5.6, 1.13, 13.74], [5.53, 3.73, 13.97], [7.81, 1.59, 15.14], [3.33, 4.12, 15.73], [5.56, 2.08, 16.54], [5.57, 4.66, 17.24], [3.33, 2.6, 18.03], [5.56, 0.49, 18.76], [5.56, 3.11, 19.49], [7.79, 1.0, 20.2], [3.34, 3.64, 20.99], [5.57, 1.53, 21.71], [5.57, 4.15, 22.44], [7.8, 2.02, 23.16], [3.34, 4.68, 23.95], [5.57, 2.56, 24.66], [5.57, 5.35, 2.08], [3.34, 7.38, 2.85], [3.34, 4.78, 3.54], [5.57, 6.85, 4.33], [3.34, 8.97, 5.03], [3.34, 6.33, 5.8], [1.12, 8.45, 6.5], [5.57, 5.8, 7.29], [3.34, 7.91, 7.99], [3.34, 5.28, 8.77], [1.12, 7.38, 9.45], [5.57, 4.72, 10.24], [3.36, 6.85, 10.94], [1.07, 8.93, 11.58], [5.6, 6.29, 12.34], [3.32, 5.78, 13.73], [4.19, 8.37, 13.74], [5.59, 6.25, 15.15], [1.06, 8.88, 15.91], [3.35, 6.8, 16.54], [3.35, 9.41, 17.25], [1.11, 7.32, 18.04], [3.34, 5.21, 18.71], [3.34, 7.83, 19.49], [5.57, 5.72, 20.2], [1.11, 8.36, 21.0], [3.34, 6.24, 21.69], [3.34, 8.87, 22.45], [5.57, 6.75, 23.16], [1.11, 9.41, 23.95], [3.34, 7.28, 24.66], [10.03, 5.35, 2.08], [7.8, 7.38, 2.85], [7.8, 4.78, 3.54], [10.03, 6.85, 4.33], [7.8, 8.97, 5.03], [7.8, 6.34, 5.79], [5.57, 8.44, 6.5], [10.03, 5.8, 7.29], [7.8, 7.91, 7.98], [7.8, 5.28, 8.74], [5.58, 7.39, 9.46], [10.02, 4.72, 10.24], [7.79, 6.86, 10.94], [5.63, 8.94, 11.63], [9.95, 6.24, 12.31], [7.78, 5.74, 13.72], [7.43, 8.37, 13.77], [9.95, 6.22, 15.17], [5.62, 8.89, 15.85], [7.78, 6.8, 16.54], [7.8, 9.41, 17.26], [5.57, 7.32, 18.04], [7.79, 5.2, 18.73], [7.8, 7.83, 19.5], [10.03, 5.72, 20.2], [5.57, 8.36, 21.0], [7.8, 6.25, 21.7], [7.8, 8.87, 22.45], [10.02, 6.75, 23.16], [5.57, 9.41, 23.95], [7.8, 7.28, 24.66], [1.04, 1.04, 13.75], [1.86, -1.36, 13.74]], "top_of_the_easiest_route_A": [[1.11, 3.7, 0.08], [1.11, 1.07, 0.3], [-1.11, 3.19, 1.47], [3.34, 0.53, 25.36], [-1.11, 3.08, 26.03], [5.57, 3.7, 0.08], [5.57, 1.07, 0.3], [3.34, 3.19, 1.47], [7.8, 0.53, 25.36], [3.34, 3.08, 26.03], [3.34, 8.43, 0.08], [3.34, 5.8, 0.3], [1.11, 7.92, 1.47], [5.57, 5.26, 25.36], [1.11, 7.8, 26.03], [7.8, 8.43, 0.08], [7.8, 5.8, 0.3], [5.57, 7.92, 1.47], [10.03, 5.26, 25.36], [5.57, 7.8, 26.03], [3.35, 0.62, 2.07], [1.12, 2.65, 2.85], [1.12, 0.05, 3.54], [3.35, 2.12, 4.32], [1.13, 4.24, 5.03], [1.13, 1.61, 5.79], [-1.1, 3.71, 6.5], [3.36, 1.08, 7.26], [1.13, 3.18, 7.99], [1.13, 0.55, 8.74], [-1.09, 2.67, 9.47], [3.37, 0.04, 10.14], [1.15, 2.14, 10.94], [-1.08, 4.16, 11.71], [3.37, 1.63, 12.32], [1.1, 1.04, 13.73], [1.15, 3.65, 13.5], [3.33, 1.64, 15.11], [-1.12, 4.14, 15.79], [1.09, 2.11, 16.52], [1.09, 4.67, 17.23], [-1.13, 2.62, 18.02], [1.08, 0.5, 18.75], [1.09, 3.1, 19.49], [3.32, 1.0, 20.21], [-1.13, 3.64, 20.99], [1.1, 1.53, 21.7], [1.1, 4.15, 22.45], [3.33, 2.02, 23.16], [-1.12, 4.69, 23.95], [1.11, 2.56, 24.66], [7.8, 0.62, 2.07], [5.58, 2.65, 2.85], [5.58, 0.05, 3.54], [7.81, 2.12, 4.32], [5.59, 4.24, 5.03], [5.59, 1.61, 5.79], [3.36, 3.72, 6.5], [7.82, 1.07, 7.27], [5.6, 3.18, 7.99], [5.6, 0.55, 8.74], [3.37, 2.66, 9.44], [7.83, 0.02, 10.23], [5.59, 2.14, 10.94], [3.37, 4.18, 11.78], [7.83, 1.59, 12.36], [5.61, 1.05, 13.74], [5.56, 3.66, 13.48], [7.78, 1.61, 15.12], [3.33, 4.12, 15.74], [5.55, 2.11, 16.51], [5.57, 4.67, 17.24], [3.32, 2.62, 18.02], [5.55, 0.5, 18.75], [5.56, 3.1, 19.49], [7.78, 1.0, 20.21], [3.33, 3.64, 21.0], [5.56, 1.53, 21.7], [5.56, 4.15, 22.45], [7.79, 2.02, 23.16], [3.34, 4.69, 23.95], [5.57, 2.56, 24.66], [5.58, 5.35, 2.08], [3.35, 7.38, 2.85], [3.35, 4.78, 3.54], [5.58, 6.84, 4.33], [3.36, 8.97, 5.02], [3.36, 6.33, 5.79], [1.13, 8.44, 6.5], [5.59, 5.79, 7.28], [3.36, 7.91, 7.97], [3.36, 5.26, 8.76], [1.14, 7.38, 9.45], [5.6, 4.73, 10.26], [3.38, 6.84, 10.89], [1.13, 8.9, 11.66], [5.61, 6.3, 12.35], [3.35, 5.83, 13.75], [3.46, 8.48, 12.93], [5.62, 6.26, 15.13], [0.93, 8.91, 15.86], [3.36, 6.64, 16.66], [3.32, 9.46, 17.33], [1.07, 7.34, 18.06], [3.33, 5.17, 18.79], [3.32, 7.83, 19.51], [5.56, 5.72, 20.21], [1.1, 8.37, 21.0], [3.33, 6.25, 21.71], [3.33, 8.88, 22.45], [5.56, 6.75, 23.16], [1.11, 9.41, 23.95], [3.34, 7.28, 24.67], [10.03, 5.35, 2.08], [7.8, 7.38, 2.85], [7.81, 4.78, 3.54], [10.04, 6.84, 4.33], [7.81, 8.97, 5.02], [7.81, 6.33, 5.79], [5.59, 8.44, 6.5], [10.04, 5.79, 7.28], [7.82, 7.9, 7.98], [7.82, 5.27, 8.76], [5.6, 7.38, 9.44], [10.05, 4.74, 10.26], [7.83, 6.85, 10.95], [5.64, 8.9, 11.65], [10.05, 6.32, 12.36], [7.82, 5.76, 13.75], [7.83, 8.39, 13.5], [9.96, 6.26, 15.15], [5.59, 8.85, 15.81], [7.77, 6.81, 16.53], [7.73, 9.43, 17.24], [5.56, 7.33, 18.05], [7.78, 5.21, 18.74], [7.78, 7.84, 19.5], [10.0, 5.72, 20.2], [5.56, 8.37, 21.0], [7.79, 6.25, 21.7], [7.79, 8.88, 22.45], [10.02, 6.75, 23.16], [5.57, 9.41, 23.95], [7.8, 7.28, 24.66], [3.11, -1.1, 15.15]]}, "run_times": ["search for forms and paths on the learned potential PET-MAD, 47 runs (127 to 145 atoms): 2 to 3,694 s each on 8 vCPUs (AMD EPYC, AMD EPYC 9755, Intel Xeon).", "search for forms and paths on the learned potential PET-MAD, 3 runs (143 to 145 atoms): 85 to 5,941 s each on 16 vCPUs (AMD EPYC, AMD EPYC 9755).", "r²SCAN relaxations of forms, paths and saddles in the DFT code, in which at least one calculation stopped for want of memory, 48 runs: 576 to 4,491 s each on 8 vCPUs (AMD EPYC, AMD EPYC 9755, Intel Xeon).", "r²SCAN relaxations of forms, paths and saddles in the DFT code, 48 runs (143 to 145 atoms): 354 to 3,940 s each on 16 vCPUs (AMD EPYC, AMD EPYC 9755, Intel Xeon, Intel Xeon 6975P-C).", "r²SCAN single point, with a search for lower electronic states, in the DFT code, 20 runs (143 to 145 atoms): 44 to 63 s each on one H100.", "PBEsol stresses of the perfect crystal, for its lattice, in the DFT code (1 atoms): 5 s on 16 vCPUs (AMD EPYC).", "PBEsol single point, with a search for lower electronic states, in the DFT code, 12 runs (143 to 145 atoms): 24 to 40 s each on one H100.", "RPBE stresses of the perfect crystal, for its lattice, in the DFT code (1 atoms): 4 s on 16 vCPUs (AMD EPYC).", "RPBE single point, with a search for lower electronic states, in the DFT code, 12 runs (143 to 145 atoms): 26 to 35 s each on one H100.", "r²SCAN relaxations of forms, paths and saddles in the DFT code, 80 runs (128 to 145 atoms): 37 to 9,902 s each on 8 vCPUs (AMD EPYC, AMD EPYC 9755, Intel Xeon).", "r²SCAN relaxations of forms, paths and saddles in the DFT code, 31 runs (145 atoms): 14 to 190 s each on one H100.", "force constants on the learned potential PET-MAD, from which DFT's optimiser starts, 13 runs (145 atoms): 36 to 71 s each on 8 vCPUs (AMD EPYC 9755).", "r²SCAN single point, with a search for lower electronic states, in the DFT code (144 atoms): 53 s on one H200.", "PBEsol single point, with a search for lower electronic states, in the DFT code, 4 runs (128 to 144 atoms): 278 to 1,923 s each on 16 vCPUs (Intel Xeon, Intel Xeon Platinum 8259CL).", "RPBE single point, with a search for lower electronic states, in the DFT code, 4 runs (128 to 144 atoms): 209 to 747 s each on 16 vCPUs (AMD EPYC, Intel Xeon, Intel Xeon 6975P-C).", "r²SCAN single point, with a search for lower electronic states, in the DFT code, 4 runs (128 to 129 atoms): 265 to 464 s each on 16 vCPUs (AMD EPYC, Intel Xeon).", "PBEsol single point, with a search for lower electronic states, in the DFT code (128 atoms): 24 s on one H200.", "RPBE single point, with a search for lower electronic states, in the DFT code (128 atoms): 18 s on one H200."]}